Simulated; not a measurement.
{"material": "C2/c Ta₂O₅(110) on P2₁/c La₂SiO₅(100)", "family": "junctions of semiconductors and insulators", "design": {"substrate": "La2SiO5", "film": "Ta2O5", "fit": 1}, "method": "One abrupt interface between two stoichiometric slabs in vacuum, at 0 K, with the film strained to the substrate. Indices are on the axes of each space group's standard setting. Each crystal was relaxed beforehand in r²SCAN+rVV10 in VASP. The learned potential PET-MAD ranked its faces and endings, and with D3 chose the arrangement, and but for magnetic metals and some other magnets set the film's thinning and inner displacements and each slab's far face, which DFT holds as they are. r²SCAN+rVV10 in our DFT code (PAW, 480 eV, dipole correction) relaxed up to 6 Å on each side of the interface, and the same atoms of each slab alone, for up to three pairs of endings. The values are those of the pair with the highest work of separation less the cost of its two cuts, which is the potential's less what the bare slabs gain in DFT. Band edges are those of the unstrained bulk crystals in HSE06, plus any spin–orbit shift from r²SCAN in VASP, lined up by the atoms' potentials in each slab's middle, and followed to the interface along any field there.", "check_against_measurements": {"summary": "The valence offsets were compared with published measurements on 103 pairs, whatever face was measured, and the conduction offsets on 40, many of them derived from measured gaps. They were 0.91 and 0.93 eV off (root mean square). Half of the valence offsets were within 0.38 eV, but 19 missed by over 1 eV, and the worst by 3.9 eV. Sorted afterwards, those with a face that is said to be made neutral by a partly filled plane, or with a warning of a field, did no better than predicting no change, and those with a gap of over 6 eV were about 1.2 eV off. The work and the dipole are unchecked. About a fifth of the library was added after this comparison: most of its magnets, ordered alloys and semimetals, every crystal of over 24 atoms, and those with Pr, Nd or a noble gas.", "properties": {"valence offset": {"bar": "missed, with a mean error in a change of 0.92 eV, against a bar of 0.35 and 1.76 for predicting no change", "least_change_taken_as_resolved": "0.95 eV"}, "conduction offset": {"bar": "missed, with a mean error in a change of 0.70 eV, against a bar of 0.35 and 1.42 for predicting no change", "least_change_taken_as_resolved": "0.95 eV"}}}, "known_limit": "Our DFT code often warns that a k-mesh, which is shifted off Γ, lacks the crystal's symmetry. For 107 bulk crystals with that warning, the HSE06 gaps were within 0.1 eV of VASP's. Its effect on the slabs is untested.", "warnings": ["Only those faces of La₂SiO₅ that have small cells were tried, so it may have one of lower energy.", "This is the B form of Ta₂O₅, which is made under pressure, and not the form of usual films.", "Nothing tests how far the two crystals would react in time, or whether this interface could be grown. Other faces, endings or oxygen contents can give very different values."], "substrate": {"formula": "La2SiO5", "space_group": "P2_1/c", "lattice_lengths_A": [9.279, 7.502, 7.012], "face": "(100)", "cells_in_the_ending": 1, "outer_planes_before_relaxing": "La₂O₂, O₂ at 0.4 Å, Si₂O₂ at 1.0 Å, O₄ at 2.6 Å", "on_the_relaxed_bare_face": "each element's outermost atom lies at a depth of 0.0 Å for O, 0.1 Å for La and 0.6 Å for Si", "hse06_gap_eV": 6.24, "r2scan_rvv10_gap_without_spin_orbit_coupling_eV": 5.07, "spin_orbit_coupling_included": true, "bare_ionisation_energy_eV": 6.05, "bare_electron_affinity_eV": -0.2}, "film": {"formula": "Ta2O5", "space_group": "C2/c", "lattice_lengths_A": [12.798, 4.838, 5.511], "face": "(110)", "cells_in_the_ending": 1, "outer_planes_before_relaxing": "TaO₂, O₂ at 1.0 Å, TaO at 1.4 Å, TaO at 2.2 Å", "on_the_relaxed_bare_face": "each element's outermost atom lies at a depth of 0.0 Å for O and 0.6 Å for Ta", "note": "The lattice lengths are the unstrained crystal's, and the bare levels the strained film's.", "hse06_gap_eV": 4.69, "r2scan_rvv10_gap_without_spin_orbit_coupling_eV": 3.68, "spin_orbit_coupling_included": true, "bare_ionisation_energy_eV": 7.49, "bare_electron_affinity_eV": 2.81}, "fit": "3 cells of Ta₂O₅(110) on 2 of La₂SiO₅(100), with [1-12] along [010], in 105.2 Å² and 360 atoms; the film is strained by +0.2% and −4.6% in the plane and +2.1% along its normal", "values": {"valence_offset_eV": 0.03, "conduction_offset_eV": -1.52, "work_of_separation_J_per_m2": 1.48, "shortest_distance_across_A": 2.04, "interface_dipole_eV": 1.48, "alignment": "between types I and II, as the two valence edges are nearly level"}, "standard_errors": {}, "definitions": {"valence_offset_eV": "The film's valence edge less the substrate's.", "conduction_offset_eV": "The film's conduction edge less the substrate's.", "work_of_separation_J_per_m2": "The energy to part the interface into two relaxed slabs, with the film still strained.", "shortest_distance_across_A": "The shortest distance between an atom of the substrate and one of the film.", "interface_dipole_eV": "How far joining raises the film's levels against the substrate's, from where a common vacuum level puts them."}, "search": ["the learned potential PET-MAD, with D3's dispersion, relaxed 32 placings, and has a work of separation of 1.49 J/m² for this one", "La₂SiO₅ ends, before relaxing and in one cell of its face, in La₂O₂, O₂ at 0.4 Å, Si₂O₂ at 1.0 Å, O₄ at 2.6 Å", "Ta₂O₅ ends, before relaxing and in one cell of its face, in TaO₂, O₂ at 1.0 Å, TaO at 1.4 Å, TaO at 2.2 Å"], "other_endings": [], "bonding": "shortest distance across 2.04 Å (Ta–O, the film's atom first); contacts within 1.17 times their covalent radii and 0.7 Å of both atoms' shortest: Ta–O 4.8 per nm² at 2.04–2.42 Å, O–La 7.6 per nm² at 2.57–2.97 Å", "structure": {"cell_A": [[0.0, 7.502, 0.0], [-14.023, 0.0, 0.0], [0.0, 0.0, 57.6]], "symbols": "O O La La O O Si Si O O O O O O La La La La O O O O O O Si Si O O La La O O O O La La O O Si Si O O O O O O La La La La O O O O O O Si Si O O La La O O O O La La O O Si Si O O O O O O La La La La O O O O O O Si Si O O La La O O O O La La O O Si Si O O O O O O La La La La O O O O O O Si Si O O La La O O O O La La O O Si Si O O O O O O La La La La O O O O O O Si Si O O La La O O O O La La O O Si Si O O O O O O La La La La O O O O O O Si Si O O La La O O O Ta O O O Ta O O Ta O O O Ta O O Ta O O O Ta O O Ta O O O Ta O O Ta O O O Ta O O Ta O O O Ta O O Ta O O O Ta O O Ta O O O Ta O O Ta O O O Ta O O Ta O O O Ta O O Ta O O O Ta O O Ta O O O Ta O O Ta O O O Ta O O Ta O O O Ta O O Ta O O O Ta O O Ta O O O Ta O O Ta O O O Ta O O Ta O O O Ta O O Ta O O O Ta O O Ta O O O Ta O O Ta O O O Ta O O Ta O O O Ta O O Ta O O O Ta O O Ta O O O Ta O", "substrate_atoms": 192, "positions_from_the_learned_potential_A": [[-3.82, 2.06, 7.1], [-0.32, 1.68, 7.11], [-3.93, 4.42, 7.07], [-0.43, 6.83, 7.07], [-1.63, 4.18, 7.06], [-5.14, 7.06, 7.05], [-4.02, 0.57, 7.69], [-0.51, 3.17, 7.69], [-6.2, 4.18, 7.72], [-2.7, 7.07, 7.72], [-4.26, 0.82, 9.33], [-0.76, 2.93, 9.33], [-3.88, 4.63, 9.33], [-0.37, 6.61, 9.32], [-6.22, 4.69, 10.21], [-2.71, 6.56, 10.21], [-2.99, 2.74, 10.46], [-6.49, 1.01, 10.45], [-5.26, 2.82, 11.34], [-1.75, 0.93, 11.34], [-4.99, 6.49, 11.41], [-1.49, 4.76, 11.41], [-2.89, 3.22, 12.92], [-6.4, 0.53, 12.92], [-5.18, 6.92, 12.97], [-1.68, 4.34, 12.97], [-0.41, 3.47, 13.55], [-3.92, 0.28, 13.55], [-5.09, 2.6, 13.76], [-1.58, 1.15, 13.76], [-5.42, 5.65, 13.92], [-1.92, 5.61, 13.92], [-6.73, 1.86, 15.55], [-3.22, 1.89, 15.55], [-0.05, 4.91, 15.71], [-3.55, 6.35, 15.71], [-4.72, 4.03, 15.93], [-1.22, 7.22, 15.93], [-6.96, 0.58, 16.51], [-3.46, 3.17, 16.51], [-2.25, 4.28, 16.56], [-5.75, 6.97, 16.56], [-0.15, 0.99, 18.09], [-3.66, 2.76, 18.09], [-6.9, 4.7, 18.14], [-3.39, 6.55, 18.14], [-2.15, 4.69, 19.04], [-5.66, 6.57, 19.04], [-5.95, 2.82, 19.24], [-2.44, 0.94, 19.24], [-1.2, 2.8, 20.13], [-4.71, 0.95, 20.13], [-0.94, 6.51, 20.19], [-4.44, 4.74, 20.19], [-5.85, 3.22, 21.71], [-2.35, 0.53, 21.71], [-1.13, 6.92, 21.76], [-4.64, 4.34, 21.76], [-3.38, 3.47, 22.34], [-6.88, 0.28, 22.34], [-1.04, 2.6, 22.56], [-4.55, 1.15, 22.56], [-1.37, 5.65, 22.72], [-4.88, 5.61, 22.72], [-2.68, 1.86, 24.35], [-6.18, 1.89, 24.35], [-3.01, 4.91, 24.51], [-6.52, 6.35, 24.51], [-0.67, 4.03, 24.73], [-4.18, 7.22, 24.73], [-2.91, 0.58, 25.3], [-6.42, 3.17, 25.3], [-5.21, 4.28, 25.36], [-1.7, 6.97, 25.36], [-3.19, 0.91, 26.87], [-6.62, 2.73, 26.87], [-2.85, 4.74, 26.9], [-6.31, 6.6, 26.9], [-5.11, 4.68, 27.83], [-1.59, 6.5, 28.05], [-1.9, 2.73, 27.76], [-5.4, 0.94, 28.05], [-4.02, 2.8, 28.91], [-0.73, 1.0, 28.92], [-4.01, 6.41, 29.03], [-0.45, 4.17, 28.87], [-2.02, 3.99, 31.16], [-5.35, 0.55, 30.46], [-4.16, 6.9, 30.6], [-0.57, 4.41, 30.47], [-6.36, 3.22, 30.68], [-2.84, 0.25, 30.93], [-4.11, 2.69, 31.28], [-0.56, 0.52, 31.48], [-4.63, 5.59, 31.49], [-0.48, 6.02, 30.41], [-10.84, 2.06, 7.1], [-7.33, 1.68, 7.11], [-10.95, 4.42, 7.07], [-7.44, 6.83, 7.07], [-8.64, 4.18, 7.06], [-12.15, 7.06, 7.05], [-11.03, 0.57, 7.69], [-7.52, 3.17, 7.69], [-13.21, 4.18, 7.72], [-9.71, 7.07, 7.72], [-11.27, 0.82, 9.33], [-7.77, 2.93, 9.33], [-10.89, 4.63, 9.33], [-7.39, 6.61, 9.32], [-13.23, 4.69, 10.21], [-9.73, 6.56, 10.21], [-10.0, 2.74, 10.46], [-13.5, 1.01, 10.45], [-12.27, 2.82, 11.34], [-8.76, 0.93, 11.34], [-12.0, 6.49, 11.41], [-8.5, 4.76, 11.41], [-9.9, 3.22, 12.92], [-13.41, 0.53, 12.92], [-12.2, 6.92, 12.97], [-8.69, 4.34, 12.97], [-7.42, 3.47, 13.55], [-10.93, 0.28, 13.55], [-12.1, 2.6, 13.76], [-8.6, 1.15, 13.76], [-12.43, 5.65, 13.92], [-8.93, 5.61, 13.92], [-13.74, 1.86, 15.55], [-10.23, 1.89, 15.55], [-7.06, 4.91, 15.71], [-10.57, 6.35, 15.71], [-11.74, 4.03, 15.93], [-8.23, 7.22, 15.93], [-13.98, 0.58, 16.51], [-10.47, 3.17, 16.51], [-9.26, 4.28, 16.56], [-12.76, 6.97, 16.56], [-7.16, 0.99, 18.09], [-10.67, 2.76, 18.09], [-13.91, 4.7, 18.14], [-10.4, 6.55, 18.14], [-9.16, 4.69, 19.04], [-12.67, 6.57, 19.04], [-12.96, 2.82, 19.24], [-9.46, 0.94, 19.24], [-8.22, 2.8, 20.13], [-11.72, 0.95, 20.13], [-7.95, 6.51, 20.19], [-11.46, 4.74, 20.19], [-12.87, 3.22, 21.71], [-9.36, 0.53, 21.71], [-8.15, 6.92, 21.76], [-11.65, 4.34, 21.76], [-10.39, 3.47, 22.34], [-13.89, 0.28, 22.34], [-8.05, 2.6, 22.56], [-11.56, 1.15, 22.56], [-8.38, 5.65, 22.72], [-11.89, 5.61, 22.72], [-9.69, 1.86, 24.35], [-13.19, 1.89, 24.35], [-10.02, 4.91, 24.51], [-13.53, 6.35, 24.51], [-7.69, 4.03, 24.73], [-11.19, 7.22, 24.73], [-9.93, 0.58, 25.3], [-13.43, 3.17, 25.3], [-12.22, 4.28, 25.36], [-8.71, 6.97, 25.36], [-10.12, 1.07, 26.84], [-13.59, 2.72, 26.84], [-9.9, 4.75, 26.95], [-13.4, 6.55, 27.03], [-12.1, 4.81, 27.91], [-8.6, 6.6, 27.79], [-8.97, 2.87, 28.09], [-12.48, 1.05, 28.15], [-11.22, 2.92, 29.03], [-7.78, 0.97, 29.0], [-10.76, 6.9, 28.9], [-7.42, 4.76, 28.83], [-8.9, 3.59, 30.54], [-12.3, 0.6, 30.61], [-11.15, 6.96, 30.49], [-7.47, 4.4, 30.44], [-13.71, 3.3, 31.32], [-9.92, 0.14, 31.4], [-11.19, 3.35, 31.39], [-7.56, 1.05, 31.27], [-11.58, 5.42, 30.7], [-7.27, 5.83, 31.21], [-10.34, 3.03, 50.55], [-13.66, 6.78, 49.92], [-12.75, 0.87, 50.41], [-10.37, 0.11, 49.45], [-12.26, 5.78, 49.41], [-11.29, 1.84, 49.3], [-0.51, 7.39, 48.46], [-12.35, 3.11, 48.42], [-10.87, 6.49, 48.01], [-9.87, 2.17, 47.93], [-12.03, 0.57, 47.6], [-0.15, 2.1, 46.82], [-13.19, 3.99, 46.85], [-12.0, 5.42, 46.79], [-0.07, 6.95, 45.82], [-12.81, 0.87, 45.79], [-11.88, 2.75, 45.74], [-9.4, 1.72, 45.0], [-11.48, 0.13, 44.78], [-1.07, 5.98, 44.55], [-13.71, 1.56, 44.23], [-2.06, 7.32, 43.77], [-10.03, 0.39, 43.45], [-13.64, 6.24, 43.23], [-11.05, 2.15, 43.0], [-13.25, 3.62, 42.3], [-12.33, 5.51, 42.18], [-11.04, 6.93, 42.15], [-13.2, 0.95, 41.26], [-11.92, 2.38, 41.22], [-1.64, 6.76, 41.11], [-13.19, 5.73, 40.4], [-10.6, 1.64, 40.18], [-0.19, 7.49, 39.95], [-12.83, 3.07, 39.63], [-1.18, 1.33, 39.17], [-9.15, 1.9, 38.85], [-12.76, 0.25, 38.63], [-0.82, 6.16, 38.4], [-12.35, 5.13, 37.67], [-11.43, 7.03, 37.61], [-10.15, 0.93, 37.56], [-12.27, 2.44, 36.52], [-1.79, 6.39, 36.63], [-0.73, 0.85, 36.5], [-12.24, 7.33, 35.78], [-0.34, 5.65, 35.72], [-13.42, 1.44, 35.32], [-2.5, 7.17, 34.97], [-0.2, 2.94, 34.49], [-13.04, 5.94, 34.36], [-11.84, 1.9, 33.52], [-13.9, 0.26, 33.88], [-11.61, 6.61, 33.16], [-10.55, 0.64, 33.28], [-9.16, 2.2, 32.9], [-0.99, 5.53, 50.55], [-4.31, 1.78, 49.92], [-3.4, 3.37, 50.41], [-1.02, 2.61, 49.45], [-2.91, 0.78, 49.41], [-1.94, 4.35, 49.3], [-5.19, 2.39, 48.46], [-3.0, 5.61, 48.42], [-1.52, 1.48, 48.01], [-0.52, 4.67, 47.93], [-2.68, 3.07, 47.6], [-4.83, 4.6, 46.82], [-3.84, 6.49, 46.85], [-2.65, 0.42, 46.79], [-4.75, 1.95, 45.82], [-3.46, 3.37, 45.79], [-2.53, 5.25, 45.74], [-0.05, 4.22, 45.0], [-2.13, 2.63, 44.78], [-5.74, 0.98, 44.55], [-4.36, 4.06, 44.23], [-6.73, 2.32, 43.77], [-0.68, 2.89, 43.45], [-4.29, 1.24, 43.23], [-1.7, 4.65, 43.0], [-3.91, 6.12, 42.3], [-2.98, 0.51, 42.18], [-1.69, 1.93, 42.15], [-3.86, 3.45, 41.26], [-2.57, 4.88, 41.22], [-6.32, 1.76, 41.11], [-3.84, 0.73, 40.4], [-1.25, 4.14, 40.18], [-4.86, 2.49, 39.95], [-3.49, 5.57, 39.63], [-5.85, 3.83, 39.17], [-13.83, 4.4, 38.85], [-3.41, 2.75, 38.63], [-5.5, 1.16, 38.4], [-3.01, 0.15, 37.68], [-2.09, 2.06, 37.6], [-0.79, 3.45, 37.53], [-3.0, 4.98, 36.6], [-6.43, 1.34, 36.63], [-5.42, 3.29, 36.52], [-2.9, 2.34, 35.8], [-4.97, 0.67, 35.68], [-4.09, 3.96, 35.31], [-7.2, 2.08, 35.0], [-5.05, 5.4, 34.54], [-3.69, 0.96, 34.3], [-2.6, 4.49, 33.98], [-4.53, 2.75, 33.86], [-2.23, 1.91, 32.96], [-1.28, 3.65, 33.1], [-0.1, 5.24, 32.99], [-5.67, 0.52, 50.55], [-8.98, 4.28, 49.92], [-8.07, 5.87, 50.41], [-5.7, 5.11, 49.45], [-7.58, 3.28, 49.41], [-6.62, 6.85, 49.3], [-9.86, 4.89, 48.46], [-7.68, 0.61, 48.42], [-6.19, 3.98, 48.01], [-5.2, 7.17, 47.93], [-7.35, 5.57, 47.6], [-9.5, 7.1, 46.82], [-8.51, 1.49, 46.85], [-7.33, 2.92, 46.79], [-9.42, 4.45, 45.82], [-8.13, 5.87, 45.79], [-7.2, 0.25, 45.74], [-4.72, 6.72, 45.0], [-6.81, 5.13, 44.78], [-10.42, 3.48, 44.55], [-9.04, 6.56, 44.23], [-11.41, 4.82, 43.77], [-5.36, 5.39, 43.45], [-8.97, 3.74, 43.23], [-6.38, 7.15, 43.0], [-8.58, 1.12, 42.3], [-7.65, 3.01, 42.18], [-6.36, 4.43, 42.15], [-8.53, 5.95, 41.26], [-7.25, 7.38, 41.22], [-10.99, 4.26, 41.11], [-8.52, 3.23, 40.4], [-5.93, 6.64, 40.18], [-9.54, 4.99, 39.95], [-8.16, 0.57, 39.63], [-10.53, 6.33, 39.17], [-4.48, 6.9, 38.85], [-8.09, 5.25, 38.63], [-10.17, 3.66, 38.4], [-7.68, 2.61, 37.68], [-6.75, 4.53, 37.63], [-5.46, 5.93, 37.55], [-7.56, 7.36, 36.54], [-11.06, 3.87, 36.6], [-10.07, 5.77, 36.5], [-7.56, 4.72, 35.81], [-9.68, 3.1, 35.61], [-8.65, 6.3, 35.28], [-11.9, 4.59, 34.98], [-9.67, 0.37, 34.86], [-8.32, 3.37, 34.24], [-7.35, 6.94, 33.68], [-9.25, 5.09, 33.91], [-6.88, 4.13, 33.16], [-6.01, 5.84, 32.96], [-4.79, 0.14, 33.03]], "relaxed_positions_A": [[-3.82, 2.06, 7.1], [-0.32, 1.68, 7.11], [-3.93, 4.42, 7.07], [-0.43, 6.83, 7.07], [-1.63, 4.18, 7.06], [-5.14, 7.06, 7.05], [-4.02, 0.57, 7.69], [-0.51, 3.17, 7.69], [-6.2, 4.18, 7.72], [-2.7, 7.07, 7.72], [-4.26, 0.82, 9.33], [-0.76, 2.93, 9.33], [-3.88, 4.63, 9.33], [-0.37, 6.61, 9.32], [-6.22, 4.69, 10.21], [-2.71, 6.56, 10.21], [-2.99, 2.74, 10.46], [-6.49, 1.01, 10.45], [-5.26, 2.82, 11.34], [-1.75, 0.93, 11.34], [-4.99, 6.49, 11.41], [-1.49, 4.76, 11.41], [-2.89, 3.22, 12.92], [-6.4, 0.53, 12.92], [-5.18, 6.92, 12.97], [-1.68, 4.34, 12.97], [-0.41, 3.47, 13.55], [-3.92, 0.28, 13.55], [-5.09, 2.6, 13.76], [-1.58, 1.15, 13.76], [-5.42, 5.65, 13.92], [-1.92, 5.61, 13.92], [-6.73, 1.86, 15.55], [-3.22, 1.89, 15.55], [-0.05, 4.91, 15.71], [-3.55, 6.35, 15.71], [-4.72, 4.03, 15.93], [-1.22, 7.22, 15.93], [-6.96, 0.58, 16.51], [-3.46, 3.17, 16.51], [-2.25, 4.28, 16.56], [-5.75, 6.97, 16.56], [-0.15, 0.99, 18.09], [-3.66, 2.76, 18.09], [-6.9, 4.7, 18.14], [-3.39, 6.55, 18.14], [-2.15, 4.69, 19.04], [-5.66, 6.57, 19.04], [-5.95, 2.82, 19.24], [-2.44, 0.94, 19.24], [-1.2, 2.8, 20.13], [-4.71, 0.95, 20.13], [-0.94, 6.51, 20.19], [-4.44, 4.74, 20.19], [-5.85, 3.22, 21.71], [-2.35, 0.53, 21.71], [-1.13, 6.92, 21.76], [-4.64, 4.34, 21.76], [-3.38, 3.47, 22.34], [-6.88, 0.28, 22.34], [-1.04, 2.6, 22.56], [-4.55, 1.15, 22.56], [-1.37, 5.65, 22.72], [-4.88, 5.61, 22.72], [-2.68, 1.86, 24.35], [-6.18, 1.89, 24.35], [-3.01, 4.91, 24.51], [-6.52, 6.35, 24.51], [-0.67, 4.03, 24.73], [-4.18, 7.22, 24.73], [-2.91, 0.58, 25.3], [-6.42, 3.17, 25.3], [-5.21, 4.28, 25.36], [-1.7, 6.97, 25.36], [-3.19, 0.91, 26.88], [-6.62, 2.73, 26.88], [-2.86, 4.73, 26.92], [-6.31, 6.61, 26.93], [-5.11, 4.68, 27.82], [-1.6, 6.5, 28.04], [-1.89, 2.73, 27.75], [-5.39, 0.94, 28.06], [-4.0, 2.8, 28.93], [-0.72, 1.01, 28.95], [-4.0, 6.41, 29.06], [-0.46, 4.17, 28.9], [-2.03, 4.0, 31.21], [-5.36, 0.55, 30.5], [-4.16, 6.9, 30.62], [-0.58, 4.41, 30.5], [-6.34, 3.23, 30.73], [-2.86, 0.27, 30.99], [-4.1, 2.68, 31.28], [-0.56, 0.53, 31.47], [-4.62, 5.61, 31.54], [-0.48, 6.02, 30.44], [-10.84, 2.06, 7.1], [-7.33, 1.68, 7.11], [-10.95, 4.42, 7.07], [-7.44, 6.83, 7.07], [-8.64, 4.18, 7.06], [-12.15, 7.06, 7.05], [-11.03, 0.57, 7.69], [-7.52, 3.17, 7.69], [-13.21, 4.18, 7.72], [-9.71, 7.07, 7.72], [-11.27, 0.82, 9.33], [-7.77, 2.93, 9.33], [-10.89, 4.63, 9.33], [-7.39, 6.61, 9.32], [-13.23, 4.69, 10.21], [-9.73, 6.56, 10.21], [-10.0, 2.74, 10.46], [-13.5, 1.01, 10.45], [-12.27, 2.82, 11.34], [-8.76, 0.93, 11.34], [-12.0, 6.49, 11.41], [-8.5, 4.76, 11.41], [-9.9, 3.22, 12.92], [-13.41, 0.53, 12.92], [-12.2, 6.92, 12.97], [-8.69, 4.34, 12.97], [-7.42, 3.47, 13.55], [-10.93, 0.28, 13.55], [-12.1, 2.6, 13.76], [-8.6, 1.15, 13.76], [-12.43, 5.65, 13.92], [-8.93, 5.61, 13.92], [-13.74, 1.86, 15.55], [-10.23, 1.89, 15.55], [-7.06, 4.91, 15.71], [-10.57, 6.35, 15.71], [-11.74, 4.03, 15.93], [-8.23, 7.22, 15.93], [-13.98, 0.58, 16.51], [-10.47, 3.17, 16.51], [-9.26, 4.28, 16.56], [-12.76, 6.97, 16.56], [-7.16, 0.99, 18.09], [-10.67, 2.76, 18.09], [-13.91, 4.7, 18.14], [-10.4, 6.55, 18.14], [-9.16, 4.69, 19.04], [-12.67, 6.57, 19.04], [-12.96, 2.82, 19.24], [-9.46, 0.94, 19.24], [-8.22, 2.8, 20.13], [-11.72, 0.95, 20.13], [-7.95, 6.51, 20.19], [-11.46, 4.74, 20.19], [-12.87, 3.22, 21.71], [-9.36, 0.53, 21.71], [-8.15, 6.92, 21.76], [-11.65, 4.34, 21.76], [-10.39, 3.47, 22.34], [-13.89, 0.28, 22.34], [-8.05, 2.6, 22.56], [-11.56, 1.15, 22.56], [-8.38, 5.65, 22.72], [-11.89, 5.61, 22.72], [-9.69, 1.86, 24.35], [-13.19, 1.89, 24.35], [-10.02, 4.91, 24.51], [-13.53, 6.35, 24.51], [-7.69, 4.03, 24.73], [-11.19, 7.22, 24.73], [-9.93, 0.58, 25.3], [-13.43, 3.17, 25.3], [-12.22, 4.28, 25.36], [-8.71, 6.97, 25.36], [-10.11, 1.06, 26.85], [-13.58, 2.73, 26.85], [-9.9, 4.73, 26.97], [-13.4, 6.56, 27.07], [-12.11, 4.79, 27.89], [-8.61, 6.6, 27.78], [-8.95, 2.87, 28.08], [-12.47, 1.03, 28.16], [-11.21, 2.91, 29.03], [-7.78, 0.96, 29.01], [-10.76, 6.88, 28.94], [-7.42, 4.77, 28.87], [-8.87, 3.54, 30.57], [-12.28, 0.61, 30.66], [-11.15, 6.94, 30.53], [-7.47, 4.39, 30.47], [-13.72, 3.3, 31.36], [-9.91, 0.12, 31.45], [-11.2, 3.31, 31.36], [-7.58, 1.07, 31.27], [-11.59, 5.41, 30.78], [-7.26, 5.8, 31.28], [-10.33, 3.04, 50.6], [-13.64, 6.79, 49.97], [-12.73, 0.88, 50.46], [-10.35, 0.12, 49.51], [-12.24, 5.79, 49.47], [-11.28, 1.86, 49.36], [-0.5, 7.4, 48.51], [-12.34, 3.12, 48.48], [-10.85, 6.5, 48.07], [-9.86, 2.18, 47.99], [-12.01, 0.58, 47.66], [-0.14, 2.11, 46.88], [-13.17, 4.0, 46.91], [-11.99, 5.44, 46.84], [-0.06, 6.97, 45.88], [-12.79, 0.88, 45.84], [-11.86, 2.77, 45.8], [-9.38, 1.73, 45.06], [-11.46, 0.14, 44.84], [-1.05, 5.99, 44.61], [-13.7, 1.57, 44.29], [-2.04, 7.33, 43.83], [-10.02, 0.4, 43.51], [-13.63, 6.25, 43.29], [-11.03, 2.16, 43.06], [-13.24, 3.64, 42.36], [-12.31, 5.52, 42.24], [-11.02, 6.95, 42.2], [-13.19, 0.96, 41.32], [-11.9, 2.39, 41.28], [-1.63, 6.77, 41.16], [-13.18, 5.75, 40.46], [-10.58, 1.65, 40.24], [-0.17, 7.51, 40.01], [-12.82, 3.08, 39.69], [-1.16, 1.34, 39.23], [-9.14, 1.92, 38.91], [-12.75, 0.26, 38.69], [-0.81, 6.17, 38.46], [-12.35, 5.14, 37.74], [-11.42, 7.04, 37.65], [-10.13, 0.95, 37.62], [-12.26, 2.44, 36.58], [-1.78, 6.41, 36.68], [-0.72, 0.86, 36.55], [-12.25, 7.33, 35.85], [-0.34, 5.67, 35.77], [-13.41, 1.47, 35.35], [-2.51, 7.19, 35.04], [-0.21, 2.95, 34.54], [-13.04, 5.96, 34.39], [-11.84, 1.89, 33.63], [-13.91, 0.26, 33.93], [-11.61, 6.63, 33.22], [-10.54, 0.66, 33.33], [-9.16, 2.21, 32.95], [-0.98, 5.54, 50.6], [-4.29, 1.79, 49.97], [-3.38, 3.38, 50.46], [-1.01, 2.62, 49.51], [-2.89, 0.79, 49.47], [-1.93, 4.36, 49.36], [-5.17, 2.4, 48.51], [-2.99, 5.62, 48.48], [-1.5, 1.5, 48.07], [-0.51, 4.68, 47.99], [-2.66, 3.08, 47.66], [-4.81, 4.61, 46.88], [-3.82, 6.5, 46.91], [-2.64, 0.43, 46.84], [-4.73, 1.96, 45.88], [-3.44, 3.38, 45.84], [-2.51, 5.27, 45.8], [-0.03, 4.23, 45.06], [-2.12, 2.64, 44.84], [-5.73, 0.99, 44.61], [-4.35, 4.07, 44.29], [-6.72, 2.33, 43.83], [-0.67, 2.9, 43.51], [-4.28, 1.25, 43.29], [-1.69, 4.66, 43.06], [-3.89, 6.14, 42.36], [-2.96, 0.52, 42.24], [-1.67, 1.94, 42.2], [-3.84, 3.46, 41.32], [-2.56, 4.89, 41.28], [-6.3, 1.77, 41.16], [-3.83, 0.74, 40.46], [-1.24, 4.15, 40.24], [-4.85, 2.5, 40.01], [-3.47, 5.58, 39.69], [-5.84, 3.84, 39.23], [-13.81, 4.42, 38.91], [-3.4, 2.76, 38.69], [-5.48, 1.17, 38.46], [-3.0, 0.17, 37.75], [-2.07, 2.07, 37.64], [-0.77, 3.47, 37.59], [-2.99, 4.99, 36.66], [-6.42, 1.35, 36.68], [-5.41, 3.31, 36.58], [-2.9, 2.34, 35.87], [-4.96, 0.69, 35.73], [-4.09, 3.98, 35.36], [-7.23, 2.09, 35.08], [-5.07, 5.4, 34.6], [-3.68, 0.98, 34.33], [-2.6, 4.5, 34.02], [-4.53, 2.76, 33.92], [-2.23, 1.92, 33.03], [-1.29, 3.66, 33.15], [-0.09, 5.23, 33.04], [-5.65, 0.54, 50.6], [-8.97, 4.29, 49.97], [-8.06, 5.88, 50.46], [-5.68, 5.12, 49.51], [-7.57, 3.29, 49.47], [-6.6, 6.86, 49.36], [-9.85, 4.9, 48.51], [-7.66, 0.62, 48.48], [-6.18, 4.0, 48.07], [-5.18, 7.18, 47.99], [-7.34, 5.58, 47.66], [-9.49, 7.11, 46.88], [-8.5, 1.5, 46.91], [-7.31, 2.94, 46.84], [-9.41, 4.47, 45.88], [-8.12, 5.88, 45.84], [-7.19, 0.27, 45.8], [-4.71, 6.73, 45.06], [-6.79, 5.14, 44.84], [-10.4, 3.49, 44.61], [-9.02, 6.57, 44.29], [-11.39, 4.83, 43.83], [-5.34, 5.4, 43.51], [-8.95, 3.75, 43.29], [-6.36, 7.16, 43.06], [-8.56, 1.13, 42.36], [-7.64, 3.02, 42.24], [-6.35, 4.45, 42.2], [-8.51, 5.96, 41.32], [-7.23, 7.39, 41.28], [-10.97, 4.27, 41.16], [-8.5, 3.24, 40.46], [-5.91, 6.65, 40.24], [-9.52, 5.0, 40.01], [-8.14, 0.58, 39.69], [-10.51, 6.34, 39.23], [-4.46, 6.92, 38.91], [-8.07, 5.26, 38.69], [-10.15, 3.67, 38.46], [-7.67, 2.63, 37.75], [-6.74, 4.54, 37.66], [-5.44, 5.95, 37.61], [-7.55, 7.36, 36.62], [-11.05, 3.89, 36.65], [-10.07, 5.79, 36.56], [-7.56, 4.72, 35.87], [-9.69, 3.12, 35.67], [-8.63, 6.32, 35.33], [-11.92, 4.61, 35.05], [-9.68, 0.38, 34.92], [-8.32, 3.38, 34.28], [-7.36, 6.94, 33.74], [-9.26, 5.11, 33.98], [-6.88, 4.14, 33.23], [-6.01, 5.86, 33.0], [-4.81, 0.15, 33.1]], "largest_force_eV_per_A": 0.045}, "run_times": ["structure search with the learned potential PET-MAD and D3 (360 atoms): 863 s on 16 vCPUs (Intel Xeon).", "r²SCAN+rVV10 potentials and edges of a bulk crystal in our DFT code, 2 runs (14 to 32 atoms): 9 to 19 s each on 16 vCPUs (Intel Xeon).", "HSE06 band edges of a bulk crystal in our DFT code (32 atoms): 12 s on 60 vCPUs (AMD EPYC).", "HSE06 band edges of a bulk crystal in our DFT code (14 atoms): 10 s on 16 vCPUs (AMD EPYC).", "r²SCAN+rVV10 relaxation of a slab in our DFT code, 3 runs (168 to 360 atoms): 85 to 1,926 s each on 16 vCPUs (AMD EPYC).", "r²SCAN+rVV10 single point of a slab in our DFT code (360 atoms): 802 s on 60 vCPUs (Intel Xeon).", "r²SCAN+rVV10 single point of a slab in our DFT code, 2 runs (168 to 192 atoms): 98 to 314 s each on 16 vCPUs (AMD EPYC)."]}